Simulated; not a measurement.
{"formula": "TiSn", "space_group": "Pnma", "property": "Bader charges", "method": {"name": "r²SCAN, with Bader's analysis of the density", "program": "our DFT code", "known_error": "In our tests on over 100 crystals, our DFT code's and VASP's mean charges of an element differed by 0.01 e in the median, and by about 0.3 e at most, in perchlorates, where our DFT code's match a calculation with all the electrons."}, "notes": ["A Bader charge is not an oxidation state: in a salt it's usually smaller, and in an alloy it also counts how the atoms share the space.", "Our own script averages the atoms' charges, and gives any maximum of the density on a bond between two like atoms of a non-metal or metalloid to those atoms.", "Electrons between the atoms, as in an electride, count as an atom's unless the density has a maximum there.", "The values leave out spin–orbit coupling."], "structure": {"cell": {"a": 7.087, "b": 4.177, "c": 5.453}, "sites": [["Ti", "4c", 0.1877, 0.25, 0.1515], ["Sn", "4c", 0.0482, 0.25, 0.6795]], "relaxed_in": "r²SCAN", "starting_structure": "a guess, made by putting other elements into a structure that a learned potential had relaxed, and scaling its cell"}, "values": {"mean_charges_e": {"Ti": 1.15, "Sn": -1.15}, "mean_basin_volumes_Å3": {"Ti": 12.8, "Sn": 27.5}}, "ground_state": {"method": "r²SCAN", "program": "our DFT code", "energy_above_hull_meV_per_atom": 181, "magnetic_order": "none"}, "run_times": {"this_property": ["Our DFT code, r²SCAN single point with Bader charges (8 atoms, 540 k-points): 24 s on 4 vCPUs (AMD EPYC)."]}}